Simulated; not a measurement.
{"formula": "LuNbO4", "space_group": "I4_1/a", "property": "elastic stiffness", "method": {"name": "r²SCAN, from the stresses under strains of about 1% with the atoms relaxed, at 0 K", "program": "dft", "known_error": "In our tests of r²SCAN on semiconductors and insulators without moments, the bulk modulus was typically 6% from the measured one (167 crystals), and the shear modulus 4%, mostly too high (57)."}, "notes": ["The constants are the independent ones, in Voigt's notation, with x along a and y in the plane of a and b.", "The remaining notes are on the crystal's structure and ground state.", "In a wide-gap oxide of Ti, V, Nb, Ta, Mo or W, the gap in r²SCAN is typically 0 to 15% below the measured edge of absorption, by our tests."], "values": {"bulk_modulus_GPa": null, "shear_modulus_GPa": null, "young_modulus_GPa": null, "poisson_ratio": null, "elastically_stable": false, "elastic_constants_GPa": {"C11": 292, "C12": 132, "C13": 76.6, "C33": 239, "C44": 38.4, "C66": 0.4, "C16": 51.5}, "density_g_per_cm3": 7.73}, "structure": {"origin_choice": 2, "cell": {"a": 5.134, "c": 10.816}, "sites": [["Lu", "4a", 0, 0.25, 0.125], ["Nb", "4b", 0, 0.25, 0.625], ["O", "16f", 0.1828, 0.0024, 0.2845]], "relaxed_in": "r²SCAN", "starting_structure": "a guess, made by putting other elements into another crystal's structure, and relaxing or resizing it with learned potentials"}, "ground_state": {"method": "r²SCAN", "program": "dft", "energy_above_hull_meV_per_atom": 0, "magnetic_order": "none"}, "notes_on_the_results": {"notes": ["The crystal is mechanically unstable, and has no moduli: a strain in the proportions ε₁ = −0.2, ε₂ = 0.2, ε₆ = 1 lowers its energy."]}, "run_times": {"this_property": ["r²SCAN relaxation in a fixed cell for the elastic constants, 4 runs (12 atoms, 128 k-points): from 8 s (4 steps) to 17 s (5 steps) on 16 vCPUs (AMD EPYC), summing to 50 s.", "r²SCAN relaxation in a fixed cell for the elastic constants (12 atoms, 128 k-points, 2 steps): 8 s on 4 vCPUs (AMD EPYC).", "Together these used 14 vCPU-minutes."]}}